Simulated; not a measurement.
{"title": "Diffusion of Rh through Mo₂C, as an interstitial", "series": ["Guests in Mo₂C, between the sites", "Rh in conducting carbides, between the sites"], "method": "Plane-wave PAW DFT in our DFT code, in a neutral periodic cell of the ideal crystal, of fixed size, at 0 K, with no zero-point energy or spin–orbit coupling. The learned potential PET-OMat-S 1.0 proposed starting structures, and gives none of the values. r²SCAN relaxed them with quicker settings: a 2×2×2 k-mesh, a smearing of 0.2 eV, coarser grids, larger cores for a host's late metals, and plane waves that fade out around 390 eV. r²SCAN's energies are single points at those structures, on a 6×6×5 mesh (interpolated from a coarser one) with that cutoff at 450 eV and a search for lower electronic and magnetic states, and are extrapolated from a smearing of 0.1 eV to none. PBEsol, RPBE and optB86b-vdW gave single points on the coarse mesh, with spin only where r²SCAN has moments and with those structures stretched to each one's own lattice, and take r²SCAN's correction for the mesh.", "search": "The potential found 20 forms and tried 74 paths between them. r²SCAN then made 26 relaxations, screened the saddles that could matter by single points, and made 15 climbing-image elastic bands, from bent starts. No saddle's vibrations were calculated. The search lets the guest push out a host atom that stays near, but adds no other defect to the ideal crystal. This is diffusion through the perfect lattice, while in a real film grain boundaries are often much faster.", "definitions": "The migration barrier is the highest saddle of the lowest path found on which the guest can travel without end, over the defect's lowest form. The highest saddle over the guest's own element is the solution energy plus the barrier. The guest comes from face-centred cubic Rh. The host's formation energy takes its carbon from diamond. A relaxation volume is by how much the defect would swell the crystal at a fixed shape (which the bulk modulus also assumes), and directions are on the conventional cell's three axes.", "known_errors": "Interstitials' barriers in compounds haven't been checked against measurements. In tests, a final mesh 1.6 times as dense moved 9 barriers by 0.01 eV on average (0.4% of their size, and 0.03 eV at most), and 21 vacancies' formation energies by 0.03 eV on average (1.4% of their size, and 0.13 eV at most). Cells of twice the size moved 14 barriers by 0.09 eV on average (3.0% of their size, and 0.39 eV at most), and 12 vacancies' formation energies by 0.07 eV on average (2.3% of their size, and 0.29 eV at most). VASP in our DFT code's place moved 7 barriers by 0.01 eV on average (0.3% of their size, and 0.02 eV at most), and 4 vacancies' formation energies by 0.01 eV on average (0.3% of their size, and 0.02 eV at most). The search can miss a lower path or form. Of 53 routes that a test searched again, twice as hard and with other potentials, 4 ended with a saddle or a resting form over 0.1 eV lower, and 2 with one that much higher, by up to 23% of the barrier. ", "host": {"name": "Mo₂C", "structure": "anti-α-PbO₂ type", "space_group": "Pbcn (60)", "r²SCAN lattice constants, Å": [4.725, 6.052, 5.209], "r²SCAN bulk modulus, GPa": 308, "supercell": "144 sites, at least 12.05 Å from their images", "formation energy, eV per atom": {"r²SCAN": -0.17, "PBEsol": -0.2, "RPBE": -0.18, "optB86b-vdW": -0.19}, "r²SCAN mean Bader charges, e": {"Mo": 0.8, "C": -1.61}, "r²SCAN chemical potentials, in eV from the pure elements'": {"Mo-rich": {"Mo": 0.0, "C": -0.51}, "C-rich": {"Mo": -0.25, "C": 0.0}}}, "values": {"migration barrier, eV": {"r²SCAN": 1.01, "PBEsol": 1.09, "RPBE": 0.97, "optB86b-vdW": 1.05}, "solution energy, eV": {"r²SCAN": 4.85, "PBEsol": 4.99, "RPBE": 4.86, "optB86b-vdW": 4.81}, "highest saddle over the guest's own element, eV": {"r²SCAN": 5.86, "PBEsol": 6.09, "RPBE": 5.84, "optB86b-vdW": 5.86}, "directions": "That barrier is for travel along [0 0 1] or any equivalent.", "migration barrier in all three dimensions, eV": {"r²SCAN": 1.46, "PBEsol": 1.68, "RPBE": 1.48, "optB86b-vdW": 1.63}, "agreement": "r²SCAN, PBEsol, RPBE and optB86b-vdW put the migration barrier from 0.97 to 1.09 eV, a spread of 12% of r²SCAN's value."}, "rates": {"about": "Each is log₁₀ of a rate in s⁻¹, as ν exp(−E/kT) with that functional's energy. ν is 3.8 THz, the frequency in a sine-shaped well of the limiting hop's r²SCAN height, length and mass. That leaves out the entropy and the number of equivalent hops, which can add two or more decades, and an error of 0.1 eV is 0.75 decades at 400 °C.", "one interstitial's passages over the highest saddle": {"100 °C": {"r²SCAN": -1.1, "PBEsol": -2.2, "RPBE": -0.6, "optB86b-vdW": -1.6}, "400 °C": {"r²SCAN": 5.0, "PBEsol": 4.4, "RPBE": 5.3, "optB86b-vdW": 4.7}, "800 °C": {"r²SCAN": 7.8, "PBEsol": 7.5, "RPBE": 8.0, "optB86b-vdW": 7.7}}}, "the lowest form, in r²SCAN": {"form": "The guest lies off the sites, 1.61 Å from the nearest.", "guest's nearest atoms' distances, Å": {"Mo": [2.27, 2.34, 2.46, 2.51, 2.71, 2.75], "C": [2.37, 2.4, 2.66]}, "guest's Bader charge, e": -0.58, "guest's Bader volume, Å³": 14.8, "guest's moment, μB": 0.0, "relaxation volume, Å³": 16.3, "atoms around the guest (x y z from it, Å)": "Mo 1.65 -0.47 1.49; Mo -1.51 1.77 0.15; C -2.29 -0.17 -0.61; C 2.32 -0.15 -0.62; Mo -1.41 -1.99 0.34; Mo 1.23 1.46 -1.64; C -0.03 -1.76 2.00; Mo -1.21 -0.15 -2.42; Mo 1.33 -1.81 -1.58; C 0.06 2.94 -0.68; Mo -1.11 -0.14 2.82; Mo 1.18 2.78 1.08; C 0.02 -3.19 -0.64; C -2.38 1.33 2.00; C 2.46 1.37 2.03"}, "the highest saddle, in r²SCAN": {"on a hop in which": "the guest moves 1.8 Å", "guest's nearest atoms' distances, Å": {"Mo": [2.24, 2.34, 2.45, 2.62, 2.87], "C": [2.29, 2.54, 2.57]}, "guest's Bader charge, e": -0.49, "guest's Bader volume, Å³": 15.0, "guest's moment, μB": 0.0, "relaxation volume, Å³": 17.8, "atoms around the guest (x y z from it, Å)": "Mo 1.25 1.53 -1.04; C 1.86 0.75 1.10; Mo -2.07 -1.05 0.29; Mo 0.68 -0.84 2.19; C 1.87 -0.73 -1.56; C -0.47 -2.30 1.06; Mo 0.75 -2.41 -0.71; Mo -1.75 2.28 0.13; C -0.59 2.38 -1.64; Mo -1.66 0.74 -2.43; Mo 0.72 2.29 1.92; Mo 3.01 -0.73 0.18; C -2.92 0.74 1.06; Mo -1.70 0.73 2.76; Mo 0.67 -0.72 -3.23; C -2.91 -0.75 -1.58"}, "path": {"about": "Energies here are r²SCAN's with the quicker settings, over form A, which is the lowest with the final ones. These hops can be repeated without end, and each round advances the guest by 2.6 Å along [0 0 1] on average.", "forms": {"A": {"energy, eV": 0.0, "form": "The guest lies off the sites, 1.61 Å from the nearest."}}, "hops": [{"from": "A", "to": "A", "in which": "the guest moves 1.8 Å", "top, eV": 1.01}, {"from": "A", "to": "A", "in which": "the guest moves 1.25 Å", "top, eV": 0.16}]}, "run_times": ["r²SCAN relaxation of the perfect supercell, in our DFT code (144 atoms): 133 s on 16 vCPUs (AMD EPYC).", "r²SCAN single points at the full cutoff, on the fine mesh with a search for lower electronic states, and on the coarse mesh, in our DFT code (144 atoms): 696 s on 32 vCPUs (AMD EPYC).", "single points in PBEsol, RPBE, optB86b-vdW, in our DFT code (144 atoms): 395 s on 8 vCPUs (AMD EPYC).", "relaxations of a reference crystal or molecule in each functional, in our DFT code, 8 runs (1 to 12 atoms): 5 to 66 s each on 8 vCPUs (AMD EPYC, Intel Xeon).", "a search for forms and paths with the learned potential PET-OMat-S 1.0, which only proposes structures (145 atoms): 949 s on 8 vCPUs (Intel Xeon).", "a stretch of the search for the lowest path, which is many r²SCAN relaxations and elastic bands, in our DFT code (145 atoms): 692 s on one H100.", "r²SCAN single points at the full cutoff, on the fine mesh with a search for lower electronic states, and on the coarse mesh, in our DFT code, 3 runs (145 atoms): 42 to 44 s each on one H100.", "single points in PBEsol, RPBE, optB86b-vdW, in our DFT code (145 atoms): 24 s on one H100."]}